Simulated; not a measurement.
{"title": "S dissolved in PtAl₂, between its sites and at its vacancies", "series": ["Light impurities in PtAl₂, at Al vacancies", "Light impurities in PtAl₂, at Pt vacancies", "Light impurities in PtAl₂, between the sites", "S in intermetallic compounds, at vacancies", "S in intermetallic compounds, between the sites"], "method": "Plane-wave PAW DFT in VASP 6.6.1, in a neutral periodic cell of the ideal crystal, of fixed size, with no spin–orbit coupling. The supercells have no spin, though PBEsol tested the guest's main structures for a moment. The learned potentials PET-OMat-S 1.0 and PET-MAD-S 1.6 proposed structures and shaped the optimiser's steps, and give none of the values. r²SCAN relaxed them with quicker settings: a coarse 2×2×2 k-mesh, a smearing of 0.2 eV, a cutoff of 400 eV, and softer PAW datasets, some with fewer semicore shells. Those also gave the guest's force constants, by central differences with the host held still. Its final energies are single points at 500 eV, with the recommended or harder datasets, on a 5×5×5 mesh in the coarse mesh's density (Harris's energy), extrapolated from a smearing of 0.1 eV to none. For those each structure was given any symmetry that it had within 0.1 Å, and stretched to those datasets' lattice, which was relaxed at 800 eV. r²SCAN+rVV10, PBEsol and RPBE gave single points at those structures on the coarse mesh, stretched to each one's own lattice (for r²SCAN+rVV10 only to first order, by the pressure), and take r²SCAN's correction for the mesh and its force constants. Each relaxed its own gases and elements.", "search": "Each potential relaxed the guest from starts all over the crystal and within 2.8 Å of each vacancy, and shook the lowest forms. Forms with a neighbour of another element in the vacancy, and the guest at that neighbour's site, were also sought. r²SCAN screened the unlike low ones by single points, and relaxed the likeliest. A lower form can be missed, and the guest meets no other defect or guest. Twenty random cases were searched again, harder and from another seed but with the same potentials. They gave no lower interstitial, and one trap that was 0.04 eV lower. ", "definitions": "A solution energy is that of putting one guest atom in the crystal, in the lowest form found, and is positive where that costs energy. It's static unless it has the zero-point energies, of the guest and the gas alone. At a vacancy the guest may take the empty site or lie beside it, and the removed atom joins its own pure element (face-centred cubic Al; face-centred cubic Pt), so those energies are lower in a crystal that is poor in that element, and the sites are not for one equilibrium. A binding energy is that gained when an interstitial guest meets a vacancy that is already there. A solubility is the guests per host atom in equilibrium with 1 bar of each named gas, for an ideal gas and guests that don't meet. Above about −2 it only says how far the guest's activity must fall for the solution to be dilute, and any compound that the guest forms with the host would cap it. Values at a temperature count the guest's own harmonic vibrations and its equivalent places, but not the host's vibrations, expansion, melting or changes of phase, which can be worth a decade or two. A relaxation volume is the defect's swelling of the crystal at a fixed shape: the rise in the cell's pressure times its volume, over the bulk modulus for an even scaling of the perfect crystal. A free crystal's can differ much where the crystal is anisotropic or its atoms shift under pressure, and a small one even in sign. The strain energy is roughly what the even swelling would release, and hasn't been taken off.", "known_errors": "We found no sound measurement for this sort of guest and host, so these values are unchecked. In tests, a still finer mesh moved solution and binding energies by up to 0.07 eV (6%) in eight cases, harder datasets at 600 eV by up to 0.04 eV (1%) in six, and a self-consistent density moved five solution energies by up to 0.03 eV (1%). Seventeen metals' vacancies were within 3% of a second program's. The fine mesh's own correction can be 0.6 eV (20 to 60%), so the other methods, which borrow it, aren't wholly independent. The cell's size wasn't tested. Relaxation volumes come from the coarse mesh, and were up to 12% off for five interstitials, and probably about 20% for copper's vacancy, though one doubtful test gave 50%.", "doubts": ["Some of these results are doubtful; see the notes after them."], "host": {"name": "PtAl₂", "structure": "fluorite", "space_group": "Fm-3m (225)", "r²SCAN lattice constants, Å": [5.902, 5.902, 5.902], "r²SCAN bulk modulus, under a uniform stretch with no relaxation, GPa": 143, "supercell": "96 sites, about 12 Å or more from their images", "formation energy, eV per atom": {"r²SCAN": -0.98, "r²SCAN+rVV10": -0.95, "PBEsol": -0.87, "RPBE": -0.89}, "r²SCAN mean Bader charges, e": {"Pt": -3.83, "Al": 1.91}}, "forms": {"as an interstitial": {"solution energy, eV": {"from S₂ gas": {"static": {"r²SCAN": -0.78, "r²SCAN+rVV10": -1.01, "PBEsol": -1.14, "RPBE": -0.35}, "with zero-point energies": {"r²SCAN": -0.77, "r²SCAN+rVV10": -1.0, "PBEsol": -1.13, "RPBE": -0.34}}, "from H₂S, leaving H₂": {"static": {"r²SCAN": 0.04, "r²SCAN+rVV10": -0.19, "PBEsol": -0.17, "RPBE": 0.42}, "with zero-point energies": {"r²SCAN": -0.07, "r²SCAN+rVV10": -0.29, "PBEsol": -0.27, "RPBE": 0.33}}}, "agreement": "r²SCAN, r²SCAN+rVV10, PBEsol and RPBE put the static solution energy from S₂ gas from -1.14 to -0.35 eV, a spread of 101% of r²SCAN's value.", "log₁₀ of the solubility in this form": {"under S₂": {"100 °C": {"r²SCAN": 6.2, "r²SCAN+rVV10": 9.3, "PBEsol": 11.0, "RPBE": 0.3}, "400 °C": {"r²SCAN": 1.7, "r²SCAN+rVV10": 3.4, "PBEsol": 4.3, "RPBE": -1.6}, "800 °C": {"r²SCAN": -0.4, "r²SCAN+rVV10": 0.7, "PBEsol": 1.3, "RPBE": -2.4}}, "under H₂S and H₂": {"100 °C": {"r²SCAN": -1.7, "r²SCAN+rVV10": 1.4, "PBEsol": 1.1, "RPBE": -7.0}, "400 °C": {"r²SCAN": -1.7, "r²SCAN+rVV10": 0.0, "PBEsol": -0.2, "RPBE": -4.6}, "800 °C": {"r²SCAN": -1.5, "r²SCAN+rVV10": -0.5, "PBEsol": -0.6, "RPBE": -3.4}}}, "r²SCAN's lowest form": {"form": "The guest is on a site of Pt, 0.46 Å from its centre. An atom of Pt (3.4 Å from the guest) lies off the sites, or shares one.", "guest's nearest atoms' distances, Å": {"Al": [2.47, 2.47, 2.47, 2.47, 2.98, 2.98, 2.98, 2.98]}, "guest's Bader charge, e": -1.84, "guest's Bader volume, Å³": 26.8, "quanta of the guest's vibrations, meV": [22, 22, 26], "relaxation volume, Å³": 10.6, "strain energy of the fixed cell, eV": 0.03, "atoms around the guest (x y z from it, Å)": "Al -1.15 1.55 1.55; Al -1.15 -1.55 1.55; Al -1.15 1.55 -1.55; Al -1.15 -1.55 -1.55; Al 1.99 1.57 1.57; Al 1.99 -1.57 1.57; Al 1.99 1.57 -1.57; Al 1.99 -1.57 -1.57; Pt 3.43 0.00 0.00"}}, "at the Al vacancy": {"lone vacancy's formation energy, eV": {"r²SCAN": 2.42, "r²SCAN+rVV10": 2.49, "PBEsol": 2.45, "RPBE": 2.06}, "solution energy, with the making of the vacancy, eV": {"from S₂ gas": {"static": {"r²SCAN": 0.94, "r²SCAN+rVV10": 0.76, "PBEsol": 0.51, "RPBE": 1.07}, "with zero-point energies": {"r²SCAN": 0.95, "r²SCAN+rVV10": 0.77, "PBEsol": 0.52, "RPBE": 1.08}}, "from H₂S, leaving H₂": {"static": {"r²SCAN": 1.76, "r²SCAN+rVV10": 1.57, "PBEsol": 1.47, "RPBE": 1.84}, "with zero-point energies": {"r²SCAN": 1.66, "r²SCAN+rVV10": 1.47, "PBEsol": 1.37, "RPBE": 1.74}}}, "binding energy, eV": {"static": {"r²SCAN": 0.7, "r²SCAN+rVV10": 0.73, "PBEsol": 0.81, "RPBE": 0.64}, "with zero-point energies": {"r²SCAN": 0.7, "r²SCAN+rVV10": 0.72, "PBEsol": 0.81, "RPBE": 0.64}}, "agreement": "r²SCAN, r²SCAN+rVV10, PBEsol and RPBE put the static binding energy from 0.64 to 0.81 eV, a spread of 24% of r²SCAN's value.", "log₁₀ of the vacancies per host atom that would trap half of the guests": {"100 °C": {"r²SCAN": -9.1, "r²SCAN+rVV10": -9.5, "PBEsol": -10.6, "RPBE": -8.3}, "400 °C": {"r²SCAN": -4.9, "r²SCAN+rVV10": -5.1, "PBEsol": -5.7, "RPBE": -4.4}, "800 °C": {"r²SCAN": -2.9, "r²SCAN+rVV10": -3.1, "PBEsol": -3.5, "RPBE": -2.7}}, "in r²SCAN": {"form": "The guest is on a site of Al, 0.0 Å from its centre.", "guest's nearest atoms' distances, Å": {"Pt": [2.56, 2.56, 2.56, 2.56], "Al": [3.01, 3.01, 3.01, 3.01, 3.01, 3.01]}, "guest's Bader charge, e": -0.57, "guest's Bader volume, Å³": 19.0, "quanta of the guest's vibrations, meV": [24, 24, 24], "relaxation volume, Å³": 0.8, "strain energy of the fixed cell, eV": 0.0, "atoms around the guest (x y z from it, Å)": "Pt 1.48 1.48 1.48; Pt -1.48 -1.48 1.48; Pt 1.48 -1.48 -1.48; Pt -1.48 1.48 -1.48; Al 0.00 -3.01 0.00; Al 0.00 3.01 0.00; Al -3.01 0.00 0.00; Al 3.01 0.00 0.00; Al 0.00 0.00 -3.01; Al 0.00 0.00 3.01"}}, "at the Pt vacancy": {"lone vacancy's formation energy, eV": {"r²SCAN": 3.88, "r²SCAN+rVV10": 3.85, "PBEsol": 3.54, "RPBE": 3.51}, "solution energy, with the making of the vacancy, eV": {"from S₂ gas": {"static": {"r²SCAN": 0.65, "r²SCAN+rVV10": 0.43, "PBEsol": 0.25, "RPBE": 0.9}, "with zero-point energies": {"r²SCAN": 0.65, "r²SCAN+rVV10": 0.44, "PBEsol": 0.26, "RPBE": 0.9}}, "from H₂S, leaving H₂": {"static": {"r²SCAN": 1.47, "r²SCAN+rVV10": 1.25, "PBEsol": 1.22, "RPBE": 1.67}, "with zero-point energies": {"r²SCAN": 1.36, "r²SCAN+rVV10": 1.14, "PBEsol": 1.11, "RPBE": 1.56}}}, "binding energy, eV": {"static": {"r²SCAN": 2.45, "r²SCAN+rVV10": 2.41, "PBEsol": 2.15, "RPBE": 2.26}, "with zero-point energies": {"r²SCAN": 2.46, "r²SCAN+rVV10": 2.42, "PBEsol": 2.15, "RPBE": 2.27}}, "agreement": "r²SCAN, r²SCAN+rVV10, PBEsol and RPBE put the static binding energy from 2.15 to 2.45 eV, a spread of 12% of r²SCAN's value.", "log₁₀ of the vacancies per host atom that would trap half of the guests": {"100 °C": {"r²SCAN": -33.1, "r²SCAN+rVV10": -32.6, "PBEsol": -29.0, "RPBE": -30.6}, "400 °C": {"r²SCAN": -18.4, "r²SCAN+rVV10": -18.1, "PBEsol": -16.1, "RPBE": -17.0}, "800 °C": {"r²SCAN": -11.5, "r²SCAN+rVV10": -11.3, "PBEsol": -10.1, "RPBE": -10.7}}, "in r²SCAN": {"form": "The guest is on a site of Pt, 0.0 Å from its centre.", "guest's nearest atoms' distances, Å": {"Al": [2.69, 2.69, 2.69, 2.69, 2.69, 2.69, 2.69, 2.69]}, "guest's Bader charge, e": -1.92, "guest's Bader volume, Å³": 28.0, "quanta of the guest's vibrations, meV": [18, 18, 18], "relaxation volume, Å³": 3.6, "strain energy of the fixed cell, eV": 0.0, "atoms around the guest (x y z from it, Å)": "Al -1.55 -1.55 -1.55; Al -1.55 1.55 -1.55; Al 1.55 -1.55 -1.55; Al 1.55 1.55 -1.55; Al -1.55 -1.55 1.55; Al -1.55 1.55 1.55; Al 1.55 -1.55 1.55; Al 1.55 1.55 1.55"}}}, "notes_on_the_results": {"doubts": ["In the lowest interstitial at least one of the host's atoms has left its own site, which may take a high barrier. The values assume that such an atom stays near, though it may go off altogether and leave the guest with a vacancy. By the quicker settings, the guest in the undisturbed crystal lies about 2.3 eV higher, and would have a higher solution energy, a stronger binding to vacancies and perhaps a lower barrier, by up to that much."]}, "run_times": ["a perfect crystal, relaxed in r²SCAN in VASP, 4 runs (1 to 3 atoms): 50 to 246 s each on 32 vCPUs (AMD EPYC).", "a perfect crystal, relaxed in PBEsol in VASP, 3 runs (1 to 3 atoms): 27 to 56 s each on 32 vCPUs (AMD EPYC).", "a perfect crystal, relaxed in RPBE in VASP, 3 runs (1 to 3 atoms): 27 to 145 s each on 32 vCPUs (AMD EPYC).", "a perfect crystal, relaxed in r²SCAN+rVV10 in VASP, 3 runs (1 to 3 atoms): 52 to 120 s each on 32 vCPUs (AMD EPYC).", "a reference gas, relaxed in r²SCAN in VASP, with its vibrations, 3 runs (2 to 3 atoms): 197 to 384 s each on 16 vCPUs (AMD EPYC).", "a reference gas, relaxed in PBEsol in VASP, with its vibrations, 3 runs (2 to 3 atoms): 159 to 232 s each on 16 vCPUs (AMD EPYC).", "a reference gas, relaxed in RPBE in VASP, with its vibrations, 3 runs (2 to 3 atoms): 90 to 222 s each on 16 vCPUs (AMD EPYC, Intel Xeon).", "a reference gas, relaxed in r²SCAN+rVV10 in VASP, with its vibrations, 3 runs (2 to 3 atoms): 550 to 1,131 s each on 16 vCPUs (AMD EPYC, Intel Xeon).", "single points in r²SCAN and r²SCAN+rVV10 in VASP, with Bader charges by critic2, and r²SCAN's levels on the fine mesh, 10 runs (95 to 97 atoms): 759 to 2,592 s each on 32 vCPUs (AMD EPYC, Intel Xeon).", "a PBEsol single point in VASP, on the coarse mesh, 10 runs (95 to 97 atoms): 225 to 1,127 s each on 16 vCPUs (AMD EPYC, Intel Xeon).", "a RPBE single point in VASP, on the coarse mesh, 10 runs (95 to 97 atoms): 284 to 502 s each on 16 vCPUs (AMD EPYC, Intel Xeon).", "a search for forms and paths with the learned potential PET-OMat-S 1.0, which only proposes structures (97 atoms): 816 s on 8 vCPUs (Intel Xeon).", "a search for forms and paths with the learned potential PET-MAD-S 1.6, which only proposes structures (97 atoms): 1,116 s on 8 vCPUs (Intel Xeon).", "the choice of the next runs, with any further paths from the learned potential PET-OMat-S 1.0, 14 runs: 2 to 110 s each on 4 vCPUs (AMD EPYC).", "a r²SCAN single point in VASP, to screen a proposed structure, 34 runs (97 atoms): 186 to 489 s each on 16 vCPUs (AMD EPYC, Intel Xeon).", "a r²SCAN relaxation in VASP, with the guest's force constants, 8 runs (96 to 97 atoms): 936 to 4,858 s each on 32 vCPUs (AMD EPYC, Intel Xeon).", "a r²SCAN search for a saddle in VASP, with the guest's force constants and a descent to its ends, 11 runs (97 atoms): 348 to 3,543 s each on 32 vCPUs (AMD EPYC, Intel Xeon).", "a r²SCAN search for a saddle in VASP, from an elastic band, with the guest's force constants and a descent to its ends, 4 runs (97 atoms): 2,210 to 13,238 s each on 32 vCPUs (AMD EPYC, Intel Xeon).", "PBEsol single points in VASP, with and without spin, 4 runs (96 to 97 atoms): 595 to 823 s each on 16 vCPUs (AMD EPYC, Intel Xeon).", "a search for single sites' forms with the learned potential PET-MAD-S 1.6, which only proposes structures, 2 runs (95 atoms): 492 to 500 s each on 4 vCPUs (AMD EPYC).", "a search for single sites' forms with the learned potential PET-OMat-S 1.0, which only proposes structures, 2 runs (95 atoms): 286 to 369 s each on 4 vCPUs (AMD EPYC).", "a r²SCAN relaxation in VASP, 2 runs (95 atoms): 400 to 449 s each on 32 vCPUs (AMD EPYC).", "a search for the guest's forms at a vacancy with the learned potential PET-OMat-S 1.0, which only proposes structures, 4 runs (96 atoms): 120 to 152 s each on 8 vCPUs (AMD EPYC).", "a search for the guest's forms at a vacancy with the learned potential PET-MAD-S 1.6, which only proposes structures, 2 runs (96 atoms): 131 to 241 s each on 8 vCPUs (AMD EPYC, Intel Xeon)."]}